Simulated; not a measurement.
{"series": "Single impacts of Ar at 50 eV on Si₀.₅Ge₀.₅(100), along the normal, aimed at a point 0.1 Å from the highest atom", "what_changes": "the surface's ending or coverage, and with it the atoms at the aim", "about": "These values are gathered from the members' own records, and the series may have further members that aren't given here. A pair of members is compared in the methods that have both. The methods disagree on it if two put it in opposite orders, each by more than any stated margin, and it's otherwise too close to tell if one is within that margin. Signs are counted likewise. A percentage is null where the mean size is within the margin. Agreement between methods doesn't show that they're right.", "quantities": [{"quantity": "the share of its energy that the projectile takes away, in %", "methods_and_checks": ["Each value is from one trajectory of a neutral atom into a slab at rest, by Born–Oppenheimer dynamics in VASP in the functional that is named. It hasn't been checked against measurements. The periodic cells are small, which can change what leaves and the damage. Such cells were tested against much larger ones with Ar, on a learned potential. Where either cell lost an atom off its top, both lost as many in about 70%. The counts of broken bonds differed by 28% of their mean. Bonds are judged by distance."], "members": [{"member": "Si₀.₅Ge₀.₅(100)-(2×1), with one Cl on each dimer atom", "note": "In r²SCAN: The Ar is reflected, and keeps 1.42 eV (2.8% of its energy). Nothing else leaves within 702 fs. The impact reaches the slab's back, so the slab wasn't relaxed. Its own record lists a doubt.", "r²SCAN": 2.8}, {"member": "bare Si₀.₅Ge₀.₅(100), with buckled dimers (p(2×2))", "note": "In r²SCAN: The Ar is reflected, and keeps 4.25 eV (8.5% of its energy). Knocked out through the back: Ge and Ge. The impact reaches the slab's back, so the slab wasn't relaxed. Its own record lists a doubt.", "r²SCAN": 8.5}]}, {"quantity": "the projectile's greatest depth beneath the top layer of Si and Ge atoms, in Å", "methods_and_checks": ["Each value is from one trajectory of a neutral atom into a slab at rest, by Born–Oppenheimer dynamics in VASP in the functional that is named. It hasn't been checked against measurements. That layer's height is the one above which the slab at rest has about one such atom per 30 Å²."], "members": [{"member": "Si₀.₅Ge₀.₅(100)-(2×1), with one Cl on each dimer atom", "note": "Its highest Si, which is bonded to 3 Ge and 1 Cl, lies 0.0 Å above that layer, and its highest atom of any kind 2.1 Å. Its own record lists a doubt.", "r²SCAN": -2.98}, {"member": "bare Si₀.₅Ge₀.₅(100), with buckled dimers (p(2×2))", "note": "Its highest Ge, which is bonded to 2 Ge and 1 Si, lies 0.9 Å above that layer, and its highest atom of any kind 0.9 Å. Its own record lists a doubt."}]}, {"quantity": "the greatest kinetic energy of any of the slab's atoms, in eV", "methods_and_checks": ["Each value is from one trajectory of a neutral atom into a slab at rest, by Born–Oppenheimer dynamics in VASP in the functional that is named. It hasn't been checked against measurements."], "members": [{"member": "Si₀.₅Ge₀.₅(100)-(2×1), with one Cl on each dimer atom", "note": "Its own record lists a doubt.", "r²SCAN": 27.55}, {"member": "bare Si₀.₅Ge₀.₅(100), with buckled dimers (p(2×2))", "note": "Its own record lists a doubt.", "r²SCAN": 43.13}]}, {"quantity": "the potential energy at the step with the greatest force on the projectile, in eV", "methods_and_checks": ["Single points in VASP on structures from one r²SCAN trajectory for each member, counted from the slab at rest and the projectile far away. All the methods share those structures, and what an impact leaves is partly chance, so their agreement doesn't make a jump between members a trend. No such energy has been checked against a measurement."], "members": [{"member": "Si₀.₅Ge₀.₅(100)-(2×1), with one Cl on each dimer atom", "note": "Its own record lists a doubt.", "r²SCAN": 26.58, "r²SCAN+rVV10": 26.45, "PBEsol": 25.52, "RPBE": 26.66}, {"member": "bare Si₀.₅Ge₀.₅(100), with buckled dimers (p(2×2))", "note": "Its own record lists a doubt.", "r²SCAN": 31.35, "r²SCAN+rVV10": 31.2, "PBEsol": 30.41, "RPBE": 31.76}], "agreement": {"margin": 0.2, "all methods": {"on_each_member's_sign": {"agree": 2, "disagree": 0}, "on_each_pair's_order": {"agree": 1, "disagree": 0}}, "r²SCAN+rVV10 against r²SCAN": {"on_each_member's_sign": {"agree": 2, "disagree": 0}, "on_each_pair's_order": {"agree": 1, "disagree": 0}, "mean_difference": -0.14, "mean_absolute_difference_as_percent_of_the_mean_size": 0.5, "mean_absolute_difference_in_changes_between_members_as_percent_of_their_mean_size": 0.4}, "PBEsol against r²SCAN": {"on_each_member's_sign": {"agree": 2, "disagree": 0}, "on_each_pair's_order": {"agree": 1, "disagree": 0}, "mean_difference": -1.0, "mean_absolute_difference_as_percent_of_the_mean_size": 3.5, "mean_absolute_difference_in_changes_between_members_as_percent_of_their_mean_size": 2.5}, "RPBE against r²SCAN": {"on_each_member's_sign": {"agree": 2, "disagree": 0}, "on_each_pair's_order": {"agree": 1, "disagree": 0}, "mean_difference": 0.245, "mean_absolute_difference_as_percent_of_the_mean_size": 0.8, "mean_absolute_difference_in_changes_between_members_as_percent_of_their_mean_size": 6.9}}}]}